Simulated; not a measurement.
{"title": "Diffusion of Re through ZrSi₂, as an interstitial", "series": ["Guests in ZrSi₂, between the sites", "Re in silicides, between the sites"], "method": "Plane-wave PAW DFT in our DFT code, in a neutral periodic cell of the ideal crystal, of fixed size, at 0 K, with no zero-point energy or spin–orbit coupling. The learned potentials PET-MAD-S 1.6 and PET-OMat-S 1.0 proposed starting structures, and give none of the values. r²SCAN relaxed them with quicker settings: a 2×2×2 k-mesh, a smearing of 0.2 eV, coarser grids, larger cores for a host's late metals, and plane waves that fade out around 390 eV. r²SCAN's energies are single points at those structures, on a 5×5×5 mesh (interpolated from a coarser one) with that cutoff at 450 eV and a search for lower electronic and magnetic states, and are extrapolated from a smearing of 0.1 eV to none. PBEsol, RPBE and optB86b-vdW gave single points on the coarse mesh, with spin only where r²SCAN has moments and with those structures stretched to each one's own lattice, and take r²SCAN's correction for the mesh.", "search": "As the barrier was high, each potential led a search of its own. In the one that is kept, the potential found 12 forms and tried 65 paths between them. Over both, r²SCAN made 31 relaxations, screened the saddles that could matter by single points, and made 15 climbing-image elastic bands, from bent starts. No saddle's vibrations were calculated. The search lets the guest push out a host atom that stays near, but adds no other defect to the ideal crystal. This is diffusion through the perfect lattice, while in a real film grain boundaries are often much faster.", "definitions": "The migration barrier is the highest saddle of the lowest path found on which the guest can travel without end, over the defect's lowest form. The highest saddle over the guest's own element is the solution energy plus the barrier. The guest comes from hexagonal close-packed Re. A relaxation volume is by how much the defect would swell the crystal at a fixed shape (which the bulk modulus also assumes), and directions are on the conventional cell's three axes.", "known_errors": "Interstitials' barriers in compounds haven't been checked against measurements. In tests, a final mesh 1.6 times as dense moved 9 barriers by 0.01 eV on average (0.4% of their size, and 0.03 eV at most), and 21 vacancies' formation energies by 0.03 eV on average (1.4% of their size, and 0.13 eV at most). Cells of twice the size moved 14 barriers by 0.09 eV on average (3.0% of their size, and 0.39 eV at most), and 12 vacancies' formation energies by 0.07 eV on average (2.3% of their size, and 0.29 eV at most). VASP in our DFT code's place moved 7 barriers by 0.01 eV on average (0.3% of their size, and 0.02 eV at most), and 4 vacancies' formation energies by 0.01 eV on average (0.3% of their size, and 0.02 eV at most). The search can miss a lower path or form. Of 53 routes that a test searched again, twice as hard and with other potentials, 4 ended with a saddle or a resting form over 0.1 eV lower, and 2 with one that much higher, by up to 23% of the barrier. ", "host": {"name": "ZrSi₂", "structure": "ZrSi₂ type (C49)", "space_group": "Cmcm (63)", "r²SCAN lattice constants, Å": [3.688, 14.868, 3.666], "r²SCAN bulk modulus, GPa": 133, "supercell": "120 sites, at least 13.93 Å from their images", "formation energy, eV per atom": {"r²SCAN": -0.66, "PBEsol": -0.76, "RPBE": -0.63, "optB86b-vdW": -0.67}, "r²SCAN mean Bader charges, e": {"Zr": 1.44, "Si": -0.72}, "r²SCAN chemical potentials, in eV from the pure elements'": {"Zr-rich (where Si vacancies cost nothing)": {"Zr": -0.4, "Si": -0.79}, "Si-rich": {"Zr": -1.99, "Si": 0.0}}}, "values": {"migration barrier, eV": {"r²SCAN": 3.85, "PBEsol": 3.52, "RPBE": 3.51, "optB86b-vdW": 3.59}, "solution energy, eV": {"r²SCAN": 0.45, "PBEsol": 0.86, "RPBE": 0.65, "optB86b-vdW": 0.81}, "highest saddle over the guest's own element, eV": {"r²SCAN": 4.31, "PBEsol": 4.38, "RPBE": 4.16, "optB86b-vdW": 4.39}, "directions": "That barrier is for travel within the (0 1 0) plane or any equivalent.", "migration barrier in all three dimensions (an upper bound), eV": {"r²SCAN": 6.3, "PBEsol": 6.11, "RPBE": 5.87, "optB86b-vdW": 6.09}, "agreement": "r²SCAN, PBEsol, RPBE and optB86b-vdW put the migration barrier from 3.51 to 3.85 eV, a spread of 9% of r²SCAN's value."}, "rates": {"about": "Each is log₁₀ of a rate in s⁻¹, as ν exp(−E/kT) with that functional's energy. ν is 4.4 THz, the frequency in a sine-shaped well of the limiting hop's r²SCAN height, length and mass. That leaves out the entropy and the number of equivalent hops, which can add two or more decades, and an error of 0.1 eV is 0.75 decades at 400 °C.", "one interstitial's passages over the highest saddle": {"100 °C": {"r²SCAN": -39.4, "PBEsol": -34.9, "RPBE": -34.8, "optB86b-vdW": -35.8}, "400 °C": {"r²SCAN": -16.2, "PBEsol": -13.7, "RPBE": -13.7, "optB86b-vdW": -14.2}, "800 °C": {"r²SCAN": -5.4, "PBEsol": -3.9, "RPBE": -3.9, "optB86b-vdW": -4.2}}}, "the lowest form, in r²SCAN": {"form": "The guest lies off the sites, 1.99 Å from the nearest.", "guest's nearest atoms' distances, Å": {"Si": [2.32, 2.32, 2.32, 2.32, 2.33], "Zr": [2.92, 2.98, 2.98, 2.98, 2.98]}, "guest's Bader charge, e": -1.79, "guest's Bader volume, Å³": 20.2, "guest's moment, μB": 0.0, "relaxation volume, Å³": 21.3, "atoms around the guest (x y z from it, Å)": "Si 2.16 0.85 0.00; Si -2.16 0.85 0.00; Si 0.00 0.84 -2.17; Si 0.00 0.84 2.17; Si 0.00 -2.33 0.00; Zr 0.00 2.92 0.00; Zr 1.87 -1.36 1.88; Zr 1.87 -1.36 -1.88; Zr -1.87 -1.36 -1.88; Zr -1.87 -1.36 1.88"}, "the highest saddle, in r²SCAN": {"on a hop in which": "the guest moves 2.11 Å and an atom of Si moves 1.92 Å", "guest's nearest atoms' distances, Å": {"Si": [2.33, 2.4, 2.4, 2.68, 3.03], "Zr": [2.8, 2.81, 2.85]}, "guest's Bader charge, e": -1.1, "guest's Bader volume, Å³": 20.8, "guest's moment, μB": 0.0, "relaxation volume, Å³": 17.9, "atoms around the guest (x y z from it, Å)": "Si 2.27 -0.53 0.00; Si -1.25 0.39 2.00; Si -1.25 0.38 -2.01; Si -1.11 -2.44 -0.01; Zr 0.69 -1.87 1.97; Zr 0.68 -1.87 -1.98; Zr -1.27 2.55 0.00; Si -3.01 0.34 0.00; Si 2.36 0.40 2.12; Si 2.36 0.40 -2.13; Zr 2.41 2.37 0.00"}, "path": {"about": "Energies here are r²SCAN's with the quicker settings, over form A, which is the lowest with the final ones. These hops can be repeated without end, and each round advances the guest by 3.69 Å along [1 0 0] on average.", "forms": {"A": {"energy, eV": 0.0, "form": "The guest lies off the sites, 1.99 Å from the nearest."}, "B": {"energy, eV": 3.29, "form": "The guest is on a site of Si, 0.24 Å from its centre. An atom of Si (2.3 Å from the guest) lies off the sites, 2.26 Å from an atom of Si."}, "C": {"energy, eV": 3.16, "form": "The guest is on a site of Si, 0.4 Å from its centre. An atom of Si (2.3 Å from the guest) lies off the sites, 2.27 Å from an atom of Si."}}, "hops": [{"from": "A", "to": "B", "in which": "the guest moves 2.11 Å and an atom of Si moves 1.92 Å", "top, eV": 3.81}, {"from": "B", "to": "C", "in which": "an atom of Si moves 1.9 Å and an atom of Si moves 1.87 Å", "top, eV": 3.71}, {"from": "C", "to": "B", "in which": "an atom of Si moves 1.9 Å and an atom of Si moves 1.87 Å", "top, eV": 3.71}, {"from": "B", "to": "A", "in which": "the guest moves 2.11 Å and an atom of Si moves 1.92 Å", "top, eV": 3.81}]}, "run_times": ["r²SCAN relaxation of the perfect supercell, in our DFT code (120 atoms): 83 s on 16 vCPUs (AMD EPYC).", "r²SCAN single points at the full cutoff, on the fine mesh with a search for lower electronic states, and on the coarse mesh, in our DFT code, 6 runs (120 to 121 atoms): 31 to 43 s each on one H100.", "single points in PBEsol, RPBE, optB86b-vdW, in our DFT code, 2 runs (120 to 121 atoms): 11 to 26 s each on one H100.", "relaxations of a reference crystal or molecule in each functional, in our DFT code, 8 runs (2 to 8 atoms): 6 to 79 s each on 8 vCPUs (AMD EPYC).", "a search for forms and paths with the learned potential PET-MAD-S 1.6, which only proposes structures (121 atoms): 1,240 s on 8 vCPUs (AMD EPYC).", "a stretch of the search for the lowest path, which is many r²SCAN relaxations and elastic bands, in our DFT code, 2 runs (121 atoms): 206 to 272 s each on one H100.", "a search for forms and paths with the learned potential PET-OMat-S 1.0, which only proposes structures (121 atoms): 712 s on 8 vCPUs (Intel Xeon)."]}